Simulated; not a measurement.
{"formula": "Ca4P2Te", "space_group": "I-42d", "property": "dielectric response", "method": {"name": "r²SCAN perturbation theory for the field, and r²SCAN+rVV10 finite displacements for the vibrations, at 0 K", "program": "dft", "known_error": "In our tests against measurements, in r²SCAN, electronic permittivities of main-group and closed-shell compounds were typically 4% too high (65 crystals), and static ones under 20 were 4% off (85, mostly measured at room temperature)."}, "notes": ["The indices and the reflectance, at normal incidence, hold well below the gap and above the vibrations, and the polarisability is by Clausius and Mossotti's relation. A single permittivity is a mean over directions, and the single index and the reflectance follow from the mean electronic permittivity. The principal indices are listed lowest first, and the birefringence is their spread.", "Tensors have x along a and y in the plane of a and b, and a Born tensor is that of the atom at its site's listed position, with a row for each direction of the field.", "The listed frequencies are harmonic, at Γ and transverse, with each degenerate set given once. Stability away from Γ wasn't calculated.", "The static permittivity is for a cell that keeps its shape, so it leaves out any part from a piezoelectric strain.", "The values leave out spin–orbit coupling.", "The remaining notes are on the crystal's structure and ground state.", "The gap in r²SCAN+rVV10 is typically 20 to 30% too narrow, by our tests."], "values": {"static_permittivity": 18.1, "electronic_permittivity": 7.62, "ionic_permittivity": 10.5, "refractive_index": 2.76, "principal_refractive_indices": [2.755, 2.755, 2.771], "birefringence": 0.016, "reflectance_below_the_gap": 0.219, "electronic_polarisability_Å3_per_formula_unit": 29.3, "static_permittivity_tensor": [[19.3, 0, 0], [0, 19.3, 0], [0, 0, 15.6]], "electronic_permittivity_tensor": [[7.59, 0, 0], [0, 7.59, 0], [0, 0, 7.68]], "born_charges_e": [{"site": "Ca", "mean": 2.25, "tensor": [[2.31, -0.16, -0.15], [-0.12, 2.15, 0.13], [-0.11, 0.13, 2.29]]}, {"site": "P", "mean": -3.32, "tensor": [[-3.16, 0, 0], [0, -3.44, 0.16], [0, 0.12, -3.35]]}, {"site": "Te", "mean": -2.37, "tensor": [[-2.32, -0.03, 0], [0.03, -2.32, 0], [0, 0, -2.47]]}], "infrared_active_frequencies_cm-1": [81, 88, 93, 113, 120, 141, 169, 186, 188, 195, 222, 223, 232, 264, 277], "permittivity_that_each_adds": [0.13, 0.4, 0.42, 0.62, 0.15, 3.28, 0.39, 0.62, 0.12, 1.49, 1.13, 0.0, 0.14, 1.5, 0.07], "other_optical_frequencies_cm-1": [92, 106, 137, 152, 164, 173, 177, 202, 216, 225, 233, 238, 246, 281], "highest_polar_longitudinal_frequency_cm-1": 337}, "structure": {"cell": {"a": 8.96, "c": 8.887}, "sites": [["Ca", "16e", 0.0725, 0.1725, 0.3199], ["P", "8d", 0.3721, 0.25, 0.125], ["Te", "4a", 0, 0, 0]], "relaxed_in": "r²SCAN+rVV10", "starting_structure": "a guess, made by putting other elements into another crystal's structure, and relaxing or resizing it with learned potentials"}, "ground_state": {"method": "r²SCAN+rVV10", "program": "dft", "energy_above_hull_meV_per_atom": 0, "magnetic_order": "none"}, "notes_on_the_results": {"notes": ["Of the 10.5 that the ions add to the mean permittivity, 3.28 comes from the vibration at 141 cm⁻¹ (kinetic energy 51% P and 48% Ca), 1.50 from that at 264 cm⁻¹ (72% P and 28% Ca) and 1.49 from that at 195 cm⁻¹ (67% Ca and 33% P). The lowest vibration that adds 0.1 or more is at 81 cm⁻¹ (68% Te and 28% Ca), and adds 0.13. The polar vibrations' mean frequency, weighted by what each adds and taken over inverse squares, is 150 cm⁻¹.", "The lowest optical vibration's kinetic energy is 68% Te and 28% Ca, and the highest one's 81% P and 19% Ca."]}, "run_times": {"this_property": ["r²SCAN+rVV10 finite-difference Γ-point phonons with their ground state (14 atoms, 45 k-points): 60 s on 16 vCPUs (AMD EPYC).", "r²SCAN DFPT permittivity and Born charges with their ground state (14 atoms, 45 k-points, further k-points of its own for the field's response): 17 s on 16 vCPUs (AMD EPYC).", "Together these used 21 vCPU-minutes."]}}